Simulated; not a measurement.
{"series": "Wet etching by HF with HCl, with 3 further water molecules: Si–OSiH₃, with F or CH₃ on the centre", "what_changes": "the number of CH₃ groups on the centre", "about": "These values are gathered from the members' own records, and the series may have further members that aren't given here. A pair of members is compared in the methods that have both. The methods disagree on it if two put it in opposite orders, each by more than any stated margin, and it's otherwise too close to tell if one is within that margin. Signs are counted likewise. A percentage is null where the mean size is within the margin. Agreement between methods doesn't show that they're right.", "quantities": [{"quantity": "the free-energy barrier at 25 °C, in kJ/mol, as the largest rise from the separate reactants, their complex or an intermediate", "methods_and_checks": ["Each cluster is a free molecule, whose name gives the bond that breaks after a dash, or as atoms 1 and 2 of its SMILES, and one step's rate isn't a film's etch rate. The functionals' values are def2-TZVPD single points by PySCF 2.15.1, in SMD water unless another continuum is named, on B3LYP-D4's structures, which a learned potential proposed, and with B3LYP-D4's vibrations. Any CCSD(T) is Psi4 1.11's DLPNO, with MP2's correction to the basis limit and ωB97M-V's solvation. The separate reactants are the cluster alone, and the etchant with its waters, each at 1 mol/L but for water, which is pure. Every method's barrier is along the path whose top is the lowest found by ωB97M-V, though it may start from a minimum beside that path, and every method's highest free energy is on that same path, which needn't be the lowest by the other methods. These calculations missed their check against measurements. ωB97M-V's barriers are 13 kJ/mol (17%) off on average for molecules in water, and order 49 of 53 clearly different pairs rightly, but its differences are about as far off as the measured ones are large. Against films' etch rates it's 27 kJ/mol (30%) off for Si, Ge and their compounds, and 44 (54%) too low for metals' oxides. It orders only 24 of 35 clear pairs of films rightly, and wrongly makes nitride faster than silica in dilute HF, and Ge slower than Si in H₂O₂.", "The etchant's parts start together, and the cost of bringing them together from a dilute bath is left out."], "members": [{"member": "SiF₃–OSiH₃", "note": "Associative. Its zero leaves out the coming together of Cl⁻, H₃O⁺ and HF from a dilute bath, whose free energy is +45 kJ/mol by ωB97M-V at 1 mol/L, from three waters round each.", "ωB97M-V": 39.9, "PBE0-D3(BJ)": 47.9, "r²SCAN-D4": 40.2, "LC-ωPBE-D3(BJ)": 44.6, "CCSD(T)": 44.2}, {"member": "Si(CH₃)₃–OSiH₃", "note": "Direct. Its zero leaves out the coming together of Cl⁻, H₃O⁺ and HF from a dilute bath, whose free energy is +45 kJ/mol by ωB97M-V at 1 mol/L, from three waters round each.", "ωB97M-V": 79.8, "PBE0-D3(BJ)": 87.4, "r²SCAN-D4": 86.6, "LC-ωPBE-D3(BJ)": 84.3, "ωB97M-V in C-PCM": 80.8}]}, {"quantity": "the path's highest free energy above the separate reactants at 25 °C, in kJ/mol", "methods_and_checks": ["Each cluster is a free molecule, whose name gives the bond that breaks after a dash, or as atoms 1 and 2 of its SMILES, and one step's rate isn't a film's etch rate. The functionals' values are def2-TZVPD single points by PySCF 2.15.1, in SMD water unless another continuum is named, on B3LYP-D4's structures, which a learned potential proposed, and with B3LYP-D4's vibrations. Any CCSD(T) is Psi4 1.11's DLPNO, with MP2's correction to the basis limit and ωB97M-V's solvation. The separate reactants are the cluster alone, and the etchant with its waters, each at 1 mol/L but for water, which is pure. Every method's barrier is along the path whose top is the lowest found by ωB97M-V, though it may start from a minimum beside that path, and every method's highest free energy is on that same path, which needn't be the lowest by the other methods. These calculations missed their check against measurements. ωB97M-V's barriers are 13 kJ/mol (17%) off on average for molecules in water, and order 49 of 53 clearly different pairs rightly, but its differences are about as far off as the measured ones are large. Against films' etch rates it's 27 kJ/mol (30%) off for Si, Ge and their compounds, and 44 (54%) too low for metals' oxides. It orders only 24 of 35 clear pairs of films rightly, and wrongly makes nitride faster than silica in dilute HF, and Ge slower than Si in H₂O₂.", "The etchant's parts start together, and the cost of bringing them together from a dilute bath is left out."], "members": [{"member": "SiF₃–OSiH₃", "ωB97M-V": 39.9, "PBE0-D3(BJ)": 47.9, "r²SCAN-D4": 40.2, "LC-ωPBE-D3(BJ)": 44.6, "CCSD(T)": 44.2}, {"member": "Si(CH₃)₃–OSiH₃", "ωB97M-V": 79.8, "PBE0-D3(BJ)": 87.4, "r²SCAN-D4": 86.6, "LC-ωPBE-D3(BJ)": 84.3, "ωB97M-V in C-PCM": 80.8}]}]}